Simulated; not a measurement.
{"formula": "SrSnSe2", "space_group": "P2_1/c", "property": "Bader charges", "method": {"name": "r²SCAN+rVV10, with Bader's analysis of the density", "program": "our DFT code", "known_error": "In our tests on over 100 crystals, our DFT code's and VASP's mean charges of an element differed by 0.01 e in the median, and by about 0.3 e at most, in perchlorates, where our DFT code's match a calculation with all the electrons."}, "notes": ["Sites are numbered by element in the order of the structure's list, and are given only where an element's atoms differ by 0.05 e or more.", "A Bader charge is not an oxidation state: in a salt it's usually smaller, and in an alloy it also counts how the atoms share the space.", "Our own script averages the atoms' charges, and gives any maximum of the density on a bond between two like atoms of a non-metal or metalloid to those atoms.", "The values leave out spin–orbit coupling.", "The remaining notes are on the crystal's structure and ground state.", "The gap in r²SCAN+rVV10 is typically 20 to 30% too narrow, by our tests."], "values": {"mean_charges_e": {"Sr": 1.52, "Sn": 0.83, "Se": -1.18}, "charges_of_unlike_sites_e": {"Se1": -1.27, "Se2": -1.08}, "mean_basin_volumes_Å3": {"Sr": 19.7, "Sn": 26.7, "Se": 35.5}}, "structure": {"cell": {"a": 6.181, "b": 12.275, "c": 6.206, "beta": 94.65}, "sites": [["Sr", "4e", 0.0344, 0.1242, 0.2638], ["Sn", "4e", 0.4795, 0.63, 0.7103], ["Se", "4e", 0.0774, 0.1235, 0.7674], ["Se", "4e", 0.462, 0.6478, 0.1529]], "relaxed_in": "r²SCAN+rVV10", "starting_structure": "a guess, made by putting other elements into a known structure and scaling its cell"}, "ground_state": {"method": "r²SCAN+rVV10", "program": "our DFT code", "energy_above_hull_meV_per_atom": 9, "magnetic_order": "none"}, "run_times": {"this_property": ["Our DFT code, r²SCAN+rVV10 single point with Bader charges (16 atoms, 84 k-points): 19 s on 16 vCPUs (AMD EPYC)."]}}